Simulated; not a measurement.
{"formula": "FrGaH4", "space_group": "P4_2/nmc", "property": "relaxed structure and formation energy", "method": {"name": "r²SCAN", "program": "dft", "known_error": "On compounds other than oxides and halides in our tests, it missed measured formation enthalpies by 0.06 eV per atom and volumes by 1.6% on average."}, "notes": ["A learned potential took the relaxation's first steps, and DFT finished it. No distortion of lower symmetry was looked for, except any that an order of spins or orbitals brings, so the crystal may be unstable against one.", "The values with spin–orbit coupling rest on a further run, with no atom moved. All the others leave it out.", "The hull is built from a list of measured and predicted phases of these elements, in the same method. Most of those were relaxed by a learned potential and then loosely by DFT, which in a few left the potential's cell as it was.", "The formation energy leaves out zero-point energy, which matters with so much hydrogen.", "The formation energy is relative to bcc Fr (a calculated form, as the solid has never been made), α-Ga and H₂ molecules.", "Nearly all the compounds of Fr from which the hull is built are copies of like elements' compounds, so a missing competing phase is likelier than usual.", "Francium has no stable isotope, so this crystal is radioactive.", "The gap in r²SCAN is typically 20 to 30% too narrow, by our tests."], "values": {"formation_energy_eV_per_atom": -0.25, "energy_above_hull_meV_per_atom": 0, "band_gap_eV": 5.09, "gap_is_direct": true, "least_direct_gap_eV": 5.09, "density_g_per_cm3": 3.84, "volume_Å3_per_atom": 21.37, "magnetic_order": "none", "formation_energy_with_spin_orbit_eV_per_atom": -0.25, "band_gap_with_spin_orbit_eV": 5.04, "least_direct_gap_with_spin_orbit_eV": 5.06, "dimensions_of_bonding": 3, "is_polar": false, "nearest_neighbours_Å": {"Ga–H": 1.59, "Fr–H": 3.33}, "neighbours": {"Fr": "12 H (4 at 3.33 and 8 at 3.36 Å)", "Ga": "4 H at 1.59 Å [GaH₄ tetrahedron]", "H": "1 Ga at 1.59 Å and 3 Fr (1 at 3.33 and 2 at 3.36 Å)"}, "shortest_distances_of_other_pairs_Å": {"Fr–Ga": 3.98}, "lowest_mixture_of_other_formulas": [{"formula": "FrGaH3", "space_group": "C2/m", "share_of_atoms": 0.833, "formation_energy_eV_per_atom": -0.266, "structure_is_by_analogy": true}, {"formula": "H2", "share_of_atoms": 0.167}], "energy_above_that_mixture_meV_per_atom": -29}, "structure": {"origin_choice": 2, "cell": {"a": 5.675, "c": 7.965}, "sites": [["Fr", "2a", 0.75, 0.25, 0.75], ["Ga", "2b", 0.75, 0.25, 0.25], ["H", "8g", 0.25, 0.5215, 0.6349]], "relaxed_in": "r²SCAN", "before_relaxation": {"source": "a guess, made by putting other elements into another crystal's structure, with its cell estimated from like compounds, by learned potentials and a fit to DFT's volumes", "space_group": "P4_2/nmc", "origin_choice": 2, "cell": {"a": 5.602, "c": 7.814}, "sites": [["Fr", "2a", 0.75, 0.25, 0.75], ["Ga", "2b", 0.75, 0.25, 0.25], ["H", "8g", 0.25, 0.5165, 0.6321]]}}, "notes_on_the_results": {"notes": ["Another structure of this formula, one built by analogy with a form of CsGaH₄, in space group Pnma, lies 2 meV per atom below the crystal, which counts as a tie, and its volume is about 4% smaller.", "The relaxed crystal is itself among the listed phases, one built by analogy with a form of CsGaH₄.", "No moments survive from a start with parallel spins.", "The band gap is direct, at a point near k = (0, 0, 0.33). The valence bands are as high at Γ, to within 0.01 eV. Here k is in the reciprocal axes of the conventional cell."]}, "run_times": {"relaxation_and_ground_state": ["The learned potential PET-MAD, first guess at the structure, which DFT may not use (12 atoms): 8 s on 4 vCPUs (Intel Xeon).", "r²SCAN single point, 3 runs (12 atoms): from 9 s (36 k-points) to 26 s (36 k-points, spin-polarised) on 4 vCPUs (Intel Xeon), summing to 45 s.", "r²SCAN relaxation (12 atoms, 36 k-points, 4 steps): 23 s on 4 vCPUs (Intel Xeon).", "r²SCAN single point with band energies, 2 runs (12 atoms, 36 k-points): 7 s (bands at 44 k-points) and 12 s (bands at 10 k-points) on 4 vCPUs.", "r²SCAN+SOC single point with band energies (12 atoms, 36 k-points, bands at 11 k-points): 16 s on 16 vCPUs (Intel Xeon).", "Together these used 11 vCPU-minutes."]}}